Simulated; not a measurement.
{"material": "Fm-3m PrH₂(111) on I4/mmm Cs₂HgO₂(110)", "family": "metals on semiconductors and insulators", "design": {"substrate": "Cs2HgO2", "film": "PrH2", "fit": 1}, "method": "Our DFT code. r²SCAN+rVV10 with PAW at 480 eV and a dipole correction, on two stoichiometric slabs that meet at one interface, in vacuum. A metal's slab is about 12 Å thick, and another's about 18 to 22 Å, or less in the densest crystals. The learned potential PET-MAD, with D3, thins the strained film, relaxes each slab's far face, and searches the placings of a few stored endings. It moves a magnetic metal, and some other magnets, only as a whole, and those thin as a usual metal does. For up to three pairs of endings, DFT then relaxes up to 6 Å on each side of the interface, with the rest of the film rigid, and the same atoms of each slab alone. The values are those of the pair with the highest work of separation less the cost of its two cuts, which is the potential's less what the bare slabs gain in DFT. Band edges are the unstrained bulk crystals' in HSE06, plus spin–orbit shifts from r²SCAN in VASP where an element is as heavy as Cu (in a magnet, only with Se, Br, Te or I). They are lined up by the atoms' potentials in each slab's middle, and followed to the interface along any field there. Where a metal's carriers enter r²SCAN's own bands, they are read just behind the relaxed atoms. The crystals were relaxed once beforehand in VASP's r²SCAN+rVV10, and PET-MAD ranked their faces.", "check_against_measurements": {"summary": "The barriers were compared with published measurements on 249 pairs, whatever face was measured and with a pair's two barriers related by its measured gap, and were 0.45 eV off for electrons and 0.53 for holes (root mean square), with the largest misses on wide gaps. Their differences between two substrates under one metal beat predicting none, though for electrons only narrowly without the gaps of over 5 eV, but those between two metals on one substrate didn't: they were 0.44 eV off against 0.38, though 70% of those measured at 0.2 eV or more had the right sign. The works were compared with those of 62 pairs, mostly from liquid drops on ceramics or glass and then raised by 28% (the median by which the solid metals' calculated surface energies exceed their liquids' measured surface tensions), and were 0.76 J/m² too high on average, most of all on nitrides, SiC and diamond, and their differences were worse than predicting none (1.04 against 0.54 J/m²). The dipole is unchecked. Where two metals' barriers were calculated to differ by 0.65 eV or more, the measured difference was typically a third of that, so a ranking of metals is the calculation's, and may not hold in real contacts. The 25 electron barriers that were calculated at 0.6 eV or less, with 1.5 eV or more for holes, were 0.5 eV too low on average. About a fifth of the library was added after this comparison: most of its magnets, ordered alloys and semimetals, every crystal of over 24 atoms, and those with Pr, Nd or a noble gas. Eleven electron barriers with those metals, seven of them Cr's, were then 0.77 eV off, or 0.43 without Cr on BN, which was 2.2 eV too low. Three more were stopped unfinished.", "properties": {"electron barrier": {"bar": "missed, with an error in a change of substrate of 0.63 eV, against a bar of 0.40 and 1.31 for predicting no change", "least_change_taken_as_resolved": "0.65 eV"}, "hole barrier": {"bar": "missed, with an error in a change of substrate of 0.80 eV, against a bar of 0.40 and 1.71 for predicting no change", "least_change_taken_as_resolved": "0.8 eV"}}, "failed": {"a barrier's change between two metals on one substrate": "an error of 0.44 eV, against a bar of 0.40 and 0.38 for predicting no change", "work of separation": "an error in a change of 1.04 J/m², against a bar of 0.45 and 0.54 for predicting no change"}}, "known_limit": "Against measurements of liquid metals on crystals with a gap, this method's works of separation did worse than predicting no change. They are those of ideal, clean faces, and can be many times the measured ones, above all on diamond, SiC and nitrides. Our DFT code often warns that a k-mesh, which is shifted off Γ, lacks the crystal's symmetry. For 107 bulk crystals with that warning, the HSE06 gaps were within 0.1 eV of VASP's. Its effect on the slabs is untested.", "no_result": "In the learned potential PET-MAD the two crystals' atoms mix at once, so the search found no abrupt interface.", "run_times": ["HSE06 band edges of a bulk crystal in our DFT code (5 atoms): 11 s on 16 vCPUs (AMD EPYC).", "r²SCAN+rVV10 potentials and edges of a bulk crystal in our DFT code (5 atoms): 7 s on 16 vCPUs (AMD EPYC)."]}